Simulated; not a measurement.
{"film": "amorphous In–Ga oxide (In:Ga = 3:1)", "defect": "an added O₂ molecule", "series": "O₂ molecules in amorphous In–Ga oxide (In:Ga = 3:1), from site to site", "method": "Plane-wave PAW DFT in our DFT code, at the one k-point (¼, ¼, ¼) and at the film's own fixed lattice. r²SCAN found the structures, with the middle of a smooth cutoff at 330 eV in the searches and then at 540 eV. HSE06, DD-PBE0 and HISS are single points at those structures, at 510 eV. DD-PBE0 has 1/ε∞ = 0.255 of exact exchange, by the film's calculated ε∞, and HISS is a double range-separated hybrid. An even number of electrons was relaxed without spin, and then tested for a lower magnetic state in r²SCAN, but not in the hybrids. \"HSE06, relaxed\" is no single point, but has each structure converged again in HSE06. At each charge DFT relaxed starting structures about the site. Where a first round of those gave a form of the wanted sort, with an even number of electrons, a learned potential proposed more. The lowest form of that sort was taken, which needn't be the lowest in the cell. Where hops were searched, it then settled, step by step, into any lower minimum that it reaches with its charge kept, either over less than 0.2 eV or, if that minimum is no hop away, by a way no higher than its lowest hop. The film wasn't annealed about it. The two added O stay bonded: as a molecule at 0, a superoxide at −1 and a peroxide at −2. Unlike other even forms, the molecule was relaxed with spin, as a triplet, and has to keep at least 1.4 of its spin of 2 on its own atoms. Two separate added O may lie lower, and so may the charge −4, as two oxide ions. The first starts lay within about 3.5 Å of the chosen O, and were followed wherever they relaxed to. No dispersion correction was added, which would lower a molecule's energy in the film. Its turning and rattling are treated as harmonic vibrations, which is crude in a wide void. A hop moves the defect by over 1.5 Å, or changes which anions are bonded to each other. It keeps its charge all the way, and in r²SCAN has a barrier back of at least 0.15 eV. Ways on which the charge leaves for a band weren't aimed at, and don't count. A hop may only cross the void that it's in, and leaving that can take several times as much, so the lowest doesn't show how mobile it is. It starts beside its cell's widest void, so the barriers to leaving that are probably higher than those between narrower places. Only the triplet's moves to other voids were aimed at, and at most sites only to those in which the molecule has at least 1.6 of its spin. That shuts out narrow voids, and any where it shares its spin with the film's O. A way counts if it keeps 1.4 at every minimum, though it may have less at a saddle. Splitting, or bonding to the film's O as a singlet, may be easier. A hop's barrier is r²SCAN's highest saddle over the start, with no zero-point energy or correction for images. Where it has several, those within 0.1 eV of that one were tested too, and some lower ones, as where its prefactor is large. Its rate adds the waiting time over any of them that lengthens the wait by a quarter or more in some method. An untested one may still be the slowest. A rate is along that one way, and counts no time in any minimum but the start. A hop's end may fall further. A single hop may be undone, so these aren't the activation energies of diffusion. Climbing-image nudged elastic bands (NEBs) ran towards the likeliest neighbouring minima. A saddle was sought at each hump, and any that converged was relaxed down both sides, until saddles, or NEBs with no hump, joined the two ends, or a few rounds had run. The lowest hops found are given, with each sort of end in turn. Rates are from harmonic transition-state theory with quantum modes and no thermal expansion, times Skodje and Truhlar's tunnelling factor for a parabolic barrier. A prefactor is one saddle's rate divided by exp(−barrier/kT), so it includes the zero-point energy, which the barrier leaves out. Every method's rate has r²SCAN's prefactor, in which any other mode within 15 cm⁻¹ of zero counts as 15. The modes are the whole cell's, at the lower cutoff. Structures and charges are r²SCAN's. A way that was still unjoined after a few rounds of NEBs was dropped, unless those put it under every joined hop, in which case more were run. In, Ga and Zn count as bonded to O, F or N within 2.65, 2.35 and 2.5 Å, and to Cl within 0.35 more. Two anions are bonded within 2.1 Å, or 2.3 with Cl. A metal's count of O leaves out an added O₂. Its bond to O is broken or made if it passes that length by 0.15 Å on both sides.", "film's_making": "The film is modelled by 8 cubic, periodic and stoichiometric cells of 180 atoms, with no surface and no hydrogen of their own. A learned potential cooled each from a melt, at 10 K/ps from 1,900 to 700 K, at no pressure. r²SCAN relaxed the cells to zero pressure, though a cube keeps a shear stress of about 1 GPa, and aged them: it put a vacancy (neutral, and +2) or a proton at each O, or a hydride beside each metal atom, relaxed, undid that and relaxed again, and kept any form that was over 0.04 eV lower with no O–O or metal–metal bond. A wider search can still find lower ones. A sputtered or ALD film isn't made so, and its structure may differ.", "known_errors": "At 14 sites of seven such defects in two compositions, r²SCAN's search was repeated with about twice the starts and paths. Two, of F and Cl in an O's place, found lower starts and hadn't ended. Of the others' 14 lowest barriers, eight stayed within 0.05 eV, and six fell, by 3 to 23%, so a lower hop is often missed. Converged again in cells four times as large, in r²SCAN at the lower cutoff, 13 barriers moved by 0.06 eV (root mean square; 4% of their mean), and one of them by about 20%. Another, which moves 26 atoms, didn't converge there. At the same structures, 94 r²SCAN barriers, none of them O₂'s, differed in VASP by 0.05 eV (root mean square; 4% of their mean), and the oxide ion's by 9%. Against the RPA at the same structures, 131 barriers of F, Cl, N₂ and the oxide ion differed by 8% in r²SCAN, 4% in HSE06, 5% in DD-PBE0 and 14% in HISS (root mean squares, over their mean of 1.3 eV). These defects' prefactors weren't tested, and nor was the harmonic approximation.", "lab_check": "We know of no measured barrier or rate that is surely this defect's, so these values are unchecked.", "cell": {"atoms": "In54 Ga18 O108", "side_Å": 13.35, "film's_density_g/cm³": 6.51}, "site": "cell 3, site 104, an O that was chosen beside its cell's widest void", "charges": [{"charge": "0", "start": {"it_is": "a triplet O₂ molecule", "bonds": ["O–O at 1.213 Å"], "its_anions": [{"atom": "O", "its_metals_(and_how_many_O_each_has)": "none", "Bader_charge_e": -0.08, "spin": 0.9}, {"atom": "O", "its_metals_(and_how_many_O_each_has)": "none", "Bader_charge_e": -0.06, "spin": 0.89}]}, "other_charges'_lowest_forms,_with_electrons_at_the_conduction_edge": {"−1": {"away_Å": 5.7, "over_this_start,_with_that_move_but_no_barrier_eV": {"r²SCAN": -0.1, "HSE06": -0.14, "DD-PBE0": -0.47, "HISS": -0.56, "HSE06, relaxed": -0.21}}, "−2": {"away_Å": 5.8, "over_this_start,_with_that_move_but_no_barrier_eV": {"r²SCAN": -0.27, "HSE06": -0.56, "DD-PBE0": -1.21, "HISS": -1.49, "HSE06, relaxed": -0.66}}}, "search": "12 relaxations at neighbouring places, 4 NEBs and 2 saddles, some of which may be the same", "hops": "None with a converged saddle, and its charge and spin kept all the way, was found within about 3.5 eV, which doesn't show that there is none.", "notes": ["r²SCAN's search found a way at about 2.79 eV on which its charge or spin doesn't stay in place, and which isn't counted.", "In r²SCAN, HSE06, DD-PBE0, HISS and relaxed HSE06, another charge's lowest form lies under this one, so it may sooner change its charge in a film that has free electrons. Doing so in place may take more."]}], "note_on_the_runs": "A run of rough relaxations has up to four, with the time of all and the steps of the longest.", "run_times": ["rough r²SCAN relaxations of a search, in our DFT code, 3 runs (182 atoms): 1,189 to 1,966 s each on 8 vCPUs (AMD EPYC, AMD EPYC 9755).", "rough r²SCAN bands, with their saddles and descents, in our DFT code, 4 runs (182 atoms): 713 to 3,076 s each on 8 vCPUs (AMD EPYC, AMD EPYC 9755)."]}